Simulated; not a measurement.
{"formula": "Ag3Mg2SbO6", "space_group": "P3_112", "property": "phonon spectrum", "method": {"name": "harmonic phonons by finite displacements in r²SCAN", "program": "The DFT code for the forces and phonopy 4.13 for the interpolation, with our own scripts for the force constants and sums", "known_error": "In our tests of r²SCAN on insulators without moments, the highest optical frequency at Γ, without any longitudinal shift, was typically 1.3% from the measured one (91 crystals) and the entropy at 298 K 1.2% (62), with nine in ten within about 6 and 4%, but one soft polar mode was 30% too low."}, "notes": ["The force constants are from frozen waves at 4 distinct wavevectors, on a superlattice that is at least 10 Å across.", "The LO–TO splitting is from Born charges and ε∞ found by perturbation theory with r²SCAN.", "The optical frequencies at Γ are without the shift of the longitudinal modes.", "The sums over the modes are given whether or not the crystal survives to each temperature, and leave out anharmonicity and thermal expansion.", "An instability between the calculated wavevectors could be missed, as could a weak one to a uniform strain.", "The Debye temperature is that of a Debye spectrum with the same mean frequency, and can lie far from the usual one, which rests on the sound waves.", "The dispersion's lines are in the reciprocal axes of the conventional cell, and run from Γ up to the wave that doubles the primitive cell. A point with * is interpolated, which is least sure for the lowest branches, and can make a real mode imaginary. At ζ = 0 the longitudinal modes have their shift for that direction. Only the lowest and the highest modes are listed, and … stands for the rest.", "The values leave out spin–orbit coupling.", "The remaining notes are on the crystal's structure and ground state.", "r²SCAN puts Cu's and Ag's filled d levels too high, so such a compound's gap is typically 0.8 to 1.5 eV too narrow, and can close."], "structure": {"cell": {"a": 5.356, "c": 18.71}, "sites": [["Ag", "3a", 0.107, 0.893, "1/3"], ["Ag", "3a", 0.4441, 0.5559, "1/3"], ["Ag", "3a", 0.7813, 0.2187, "1/3"], ["Mg", "3b", 0.4451, 0.5549, "5/6"], ["Mg", "3b", 0.7784, 0.2216, "5/6"], ["Sb", "3b", 0.1118, 0.8882, "5/6"], ["O", "6c", 0.0957, 0.2079, 0.5549], ["O", "6c", 0.1118, 0.5424, 0.1117], ["O", "6c", 0.4314, 0.2074, 0.8883]], "relaxed_in": "r²SCAN", "starting_structure": "a guess, made by putting other elements into another crystal's structure, and relaxing or resizing it with learned potentials"}, "values": {"has_imaginary_modes": false, "highest_frequency_cm-1": 727, "optical_frequencies_at_gamma_cm-1": [25, 26, 26, 26, 69, 69, 69, 69, 81, 81, 81, 84, 84, 84, 88, 88, 92, 92, 92, 95, 95, 96, 136, 136, 149, 150, 150, 151, 151, 151, 190, 190, 191, 218, 218, 218, 275, 275, 319, 332, 332, 332, 332, 332, 333, 337, 337, 342, 344, 344, 344, 348, 348, 351, 386, 386, 386, 387, 387, 387, 391, 393, 393, 395, 395, 395, 414, 415, 415, 421, 428, 428, 436, 436, 440, 486, 495, 495, 498, 500, 500, 501, 502, 502, 533, 537, 543, 543, 543, 543, 561, 561, 574, 600, 620, 628, 628, 640, 640, 644, 681, 694, 694, 717, 717], "highest_longitudinal_frequency_at_gamma_cm-1": 727, "frequencies_at_zone_boundary_cm-1": {"A": [12, 13, 13, 13, 35, 35, 59, 59, 70, 70, 80, 81, 81, 82, 82, 82, 83, 84, 84, 84, 92, 92, 93, 94, 96, 96, 150, 150, 150, 151, 151, 151, 180, 182, 191, 191, 218, 218, 218, 248, 307, 307, 332, 332, 332, 332, 333, 333, 336, 340, 340, 345, 345, 345, 348, 348, 348, 386, 386, 386, 387, 387, 387, 391, 392, 392, 394, 394, 396, 414, 414, 415, 425, 425, 425, 436, 436, 441, 492, 497, 497, 499, 499, 500, 503, 503, 503, 534, 539, 539, 542, 542, 545, 562, 562, 573, 620, 629, 629, 640, 640, 644, 685, 685, 705, 707, 724, 724], "M": [64, 65, 66, 67, 69, 69, 73, 73, 75, 75, 77, 78, 81, 83, 85, 87, 91, 96, 100, 101, 129, 130, 136, 139, 142, 142, 143, 152, 153, 154, 184, 185, 187, 208, 212, 220, 229, 230, 235, 242, 245, 248, 250, 269, 273, 280, 281, 282, 330, 331, 333, 334, 335, 335, 357, 360, 361, 371, 371, 375, 376, 380, 382, 389, 389, 391, 430, 431, 431, 432, 434, 435, 435, 437, 438, 441, 443, 448, 502, 506, 513, 518, 518, 521, 524, 525, 527, 548, 549, 550, 556, 559, 561, 562, 573, 574, 592, 595, 597, 627, 629, 631, 636, 639, 644, 684, 690, 694], "L": [64, 65, 66, 66, 69, 70, 72, 74, 76, 76, 78, 79, 82, 83, 88, 92, 96, 98, 101, 102, 108, 111, 135, 138, 143, 149, 150, 154, 154, 162, 185, 187, 192, 199, 209, 221, 228, 233, 233, 235, 237, 259, 261, 266, 266, 281, 281, 282, 331, 332, 332, 333, 335, 336, 357, 359, 362, 369, 374, 374, 377, 380, 382, 386, 388, 395, 430, 430, 432, 433, 433, 434, 435, 436, 440, 441, 443, 447, 501, 509, 512, 515, 521, 522, 522, 526, 526, 549, 550, 551, 554, 558, 558, 566, 568, 578, 592, 596, 596, 625, 630, 632, 638, 639, 642, 684, 690, 694]}, "dispersion_cm-1": {"(ζ, 0, 0)": {"ζ = 0": [0, 0, 0, 25, 26, 26, 26, 69, 69, 69, 69, 81, 81, 81, 84, 84, 84, 88, 91, 92, 92, 92, "…", 644, 653, 681, 694, 694, 717, 717], "ζ = 1/4*": [30, 48, 57, 57, 64, 65, 65, 73, 74, 77, 78, 82, 83, 88, 90, "…", 646, 648, 683, 695, 697], "ζ = 1/2": [64, 65, 66, 67, 69, 69, 73, 73, 75, 75, 77, 78, 81, 83, 85, "…", 639, 644, 684, 690, 694]}, "(ζ, ζ, 0)": {"ζ = 0": [0, 0, 0, 25, 26, 26, 26, 69, 69, 69, 69, 81, 81, 81, 84, 84, 84, 88, 91, 92, 92, 92, "…", 644, 653, 681, 694, 694, 717, 717], "ζ = 1/3*": [64, 65, 66, 69, 69, 70, 70, 71, 71, 82, 83, 85, 86, 87, 89, "…", 642, 642, 686, 688, 695], "ζ = 1/2": [64, 65, 66, 67, 69, 69, 73, 73, 75, 75, 77, 78, 81, 83, 85, "…", 639, 644, 684, 690, 694]}, "(0, 0, ζ)": {"ζ = 0": [0, 0, 0, 25, 26, 26, 26, 69, 69, 69, 69, 81, 81, 81, 84, 84, 84, 88, 88, 92, 92, 92, 95, 95, "…", 644, 681, 694, 694, 717, 717, 727], "ζ = 1/4*": [6, 6, 19, 19, 32, 32, 35, 62, 62, 76, 76, 81, 81, 81, 83, 84, 84, 86, 86, 92, "…", 689, 700, 712, 721, 726], "ζ = 1/2": [12, 13, 13, 13, 35, 35, 59, 59, 70, 70, 80, 81, 81, 82, 82, 82, 83, 84, 84, 84, 92, 92, 93, 94, "…", 644, 685, 685, 705, 707, 724, 724]}}, "density_of_states": {"bin_width_cm-1": 40, "percent_of_modes": [0, 10, 10, 8, 3, 5, 4, 4, 6, 10, 7, 4, 4, 9, 4, 5, 2, 3, 0]}, "mean_frequency_cm-1": 336, "mean_frequency_by_element_cm-1": {"Ag": 116, "Mg": 329, "Sb": 240, "O": 464}, "debye_temperature_of_the_mean_frequency_K": 644, "widest_gap_cm-1": 0, "zero_point_energy_meV_per_atom": 62.5, "vibrational_free_energy_meV_per_atom": {"50 K": 62, "100 K": 60, "200 K": 49, "298 K": 30, "600 K": -64, "1000 K": -245}, "vibrational_entropy_J_per_K_mol_atoms": {"50 K": 2.2, "100 K": 6.5, "200 K": 14.8, "298 K": 21.8, "600 K": 37.0, "1000 K": 49.2}, "isochoric_heat_capacity_J_per_K_mol_atoms": {"50 K": 4.2, "100 K": 8.6, "200 K": 15.6, "298 K": 19.5, "600 K": 23.3, "1000 K": 24.3}, "isochoric_specific_heat_at_298_K_J_per_g_K": 0.396, "mean_on_site_force_constant_N_per_m": {"Ag": 134, "Mg": 170, "Sb": 579, "O": 222}, "rms_displacement_along_one_axis_at_298_K_Å": {"Ag": 0.099, "Mg": 0.077, "Sb": 0.061, "O": 0.077}, "rms_displacement_along_one_axis_at_0_K_Å": {"Ag": 0.042, "Mg": 0.05, "Sb": 0.029, "O": 0.052}, "rms_displacement_by_axis_at_298_K_Å": {"Ag": {"c": 0.069, "perpendicular to c": 0.111}, "Mg": {"c": 0.088, "perpendicular to c": 0.071}, "Sb": {"c": 0.062, "perpendicular to c": 0.06}, "O": {"c": 0.073, "perpendicular to c": 0.079}}}, "ground_state": {"method": "r²SCAN", "program": "dft", "energy_above_hull_meV_per_atom": 0, "magnetic_order": "none"}, "notes_on_the_results": {"notes": ["The zone's boundary is listed only where a wave doubles the cell. The softest mode there has 50% of its kinetic energy on Ag, 23% on Sb and 18% on O, and moves the atoms mostly perpendicular to c.", "The spectrum has no gap wider than 6 cm⁻¹."]}, "run_times": {"this_property": ["r²SCAN single point, 173 runs: from 18 s (36 atoms, 72 k-points) to 6.0 min (72 atoms, 36 k-points) on 16 vCPUs, summing to 4.0 h.", "r²SCAN DFPT permittivity and Born charges with their ground state (36 atoms, 75 k-points, further k-points of its own for the field's response): 4.2 min on 16 vCPUs (Intel Xeon).", "phonopy, phonon spectrum and thermal properties from given force constants (36 atoms): 9 s on 4 vCPUs (AMD EPYC).", "phonopy, phonon density of states from given force constants (36 atoms): 4 s on 4 vCPUs (AMD EPYC).", "phonopy, phonon dispersion from given force constants (36 atoms): 2 s on 4 vCPUs (AMD EPYC).", "Together these used 65 vCPU-hours."]}}